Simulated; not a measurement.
{"material": "amorphous Si₅₁Al₃₉Ti₁₀ oxide", "family": "silicate, aluminate and oxynitride glasses", "design": {"Al": 39, "Mg": 0, "Sr": 0, "La": 0, "Y": 0, "Sc": 0, "Ta": 0, "Ti": 10, "nitrogen": 0}, "nominal_atomic_percent": {"Si": 18.18, "Al": 13.9, "Ti": 3.56, "O": 64.35}, "method": "One small cell of this glass, which a learned potential quenched from the melt. r²SCAN in the DFT code relaxed the atoms without spin, in a cell whose volume the potential had set, and HSE06 was run on the result. A gap lies between a cell's highest filled and lowest empty levels at Γ, so tail and defect states count. The formation energy is from the elements' crystals and O₂ and N₂ molecules, with no correction. The quench is many orders of magnitude faster than any real melt's, and the glass has no hydrogen or pores, so a deposited film may be denser or lighter. This composition may crystallise or unmix when it is really melted.", "check_against_measurements": "None of these values has been checked against measurements.", "atoms_in_the_cell": {"Al": 12, "O": 54, "Si": 15, "Ti": 3}, "shows_crystalline_order": false, "formation_energy_ev_per_atom": -3.017, "r2scan_gap_ev": 2.333, "hse06_gap_ev": 3.782, "relaxation": {"converged": true, "steps": 7, "energy_change_ev": -0.162, "largest_force_left_ev_per_angstrom": 0.028}, "structure_from_the_learned_potential": {"cubic_cell_side_angstrom": 10.538, "positions_angstrom": {"Al": [[2.592, 3.052, 2.491], [7.536, 8.062, 4.039], [8.204, 9.676, 6.58], [5.231, 1.791, 3.023], [4.546, 1.544, 0.477], [2.903, 0.625, 8.223], [9.714, 7.188, 5.724], [10.304, 6.968, 2.529], [7.346, 5.852, 1.874], [7.672, 1.618, 0.718], [9.616, 1.828, 5.17], [5.196, 8.143, 2.526]], "O": [[3.624, 5.813, 9.464], [0.526, 8.403, 5.767], [0.438, 4.112, 8.424], [0.426, 0.339, 1.11], [9.27, 0.133, 5.633], [9.469, 6.112, 9.317], [4.822, 9.229, 1.185], [6.073, 5.362, 0.756], [1.005, 2.759, 1.96], [5.898, 3.133, 3.833], [8.653, 9.692, 8.213], [2.881, 3.036, 4.194], [2.174, 2.155, 8.083], [6.796, 7.363, 2.548], [4.835, 0.567, 4.185], [4.4, 0.492, 7.255], [6.711, 1.943, 7.651], [9.378, 7.122, 3.987], [3.695, 0.332, 9.941], [8.478, 3.985, 7.99], [2.237, 9.028, 0.525], [2.454, 7.338, 7.446], [3.259, 4.635, 1.823], [8.184, 0.06, 0.173], [8.98, 2.098, 1.723], [1.254, 6.154, 2.438], [1.869, 9.877, 7.689], [0.359, 8.716, 2.493], [3.118, 9.071, 5.525], [5.996, 4.379, 8.211], [10.356, 8.354, 0.013], [8.317, 2.891, 4.87], [2.975, 5.603, 4.363], [4.102, 8.33, 9.236], [9.839, 5.877, 6.754], [6.061, 1.414, 1.459], [5.72, 8.616, 4.246], [3.814, 7.126, 2.437], [6.237, 10.203, 9.038], [10.412, 1.014, 3.632], [6.516, 10.18, 6.409], [8.164, 8.114, 5.799], [1.865, 4.222, 6.338], [4.361, 4.192, 6.147], [8.4, 9.513, 3.436], [4.416, 3.082, 10.226], [9.014, 6.537, 1.299], [4.975, 6.534, 7.289], [0.133, 2.327, 6.395], [6.715, 4.985, 5.635], [7.749, 4.864, 3.195], [7.761, 8.074, 10.022], [7.318, 2.798, 10.033], [3.722, 1.824, 2.005]], "Si": [[2.802, 5.958, 2.783], [3.755, 9.266, 10.525], [3.78, 6.988, 8.34], [9.141, 7.284, 10.344], [9.694, 5.041, 8.105], [7.739, 9.655, 9.525], [3.027, 4.225, 5.249], [1.16, 3.132, 7.319], [10.45, 1.609, 2.036], [0.73, 9.312, 0.979], [1.957, 8.678, 6.623], [5.547, 5.057, 6.786], [7.157, 3.271, 8.531], [7.183, 3.941, 4.382], [5.96, 0.531, 7.688]], "Ti": [[9.977, 9.7, 4.085], [4.793, 9.83, 5.329], [4.467, 4.775, 0.183]]}}, "structure_relaxed_by_dft": {"cubic_cell_side_angstrom": 10.538, "positions_angstrom": {"Al": [[2.568, 3.041, 2.52], [7.514, 8.054, 4.035], [8.228, 9.684, 6.583], [5.209, 1.797, 3.057], [4.531, 1.559, 0.507], [2.902, 0.643, 8.209], [9.748, 7.175, 5.711], [10.315, 6.985, 2.497], [7.354, 5.818, 1.88], [7.654, 1.607, 0.732], [9.652, 1.827, 5.19], [5.197, 8.142, 2.509]], "O": [[3.64, 5.811, 9.464], [0.55, 8.383, 5.801], [0.425, 4.095, 8.419], [0.394, 0.355, 1.037], [9.29, 0.119, 5.601], [9.439, 6.109, 9.27], [4.82, 9.242, 1.177], [6.069, 5.314, 0.795], [0.976, 2.751, 1.998], [5.936, 3.123, 3.839], [8.669, 9.709, 8.217], [2.855, 3.069, 4.216], [2.242, 2.204, 8.079], [6.797, 7.345, 2.542], [4.752, 0.582, 4.229], [4.406, 0.446, 7.248], [6.698, 1.933, 7.635], [9.394, 7.193, 3.96], [3.7, 0.345, 9.943], [8.468, 3.944, 7.976], [2.235, 9.037, 0.527], [2.475, 7.327, 7.446], [3.255, 4.618, 1.859], [8.178, 0.045, 0.192], [8.961, 2.114, 1.731], [1.261, 6.17, 2.448], [1.868, 9.882, 7.709], [0.324, 8.746, 2.459], [3.138, 9.088, 5.554], [5.983, 4.365, 8.22], [10.358, 8.344, 10.516], [8.357, 2.894, 4.892], [2.984, 5.648, 4.372], [4.098, 8.34, 9.236], [9.807, 5.833, 6.712], [6.044, 1.398, 1.487], [5.724, 8.636, 4.227], [3.839, 7.1, 2.383], [6.26, 10.208, 9.033], [10.392, 0.96, 3.597], [6.533, 10.176, 6.396], [8.199, 8.139, 5.765], [1.85, 4.287, 6.347], [4.359, 4.201, 6.144], [8.337, 9.539, 3.39], [4.412, 3.107, 10.278], [9.019, 6.524, 1.275], [4.996, 6.543, 7.291], [0.211, 2.305, 6.381], [6.733, 4.971, 5.667], [7.783, 4.878, 3.235], [7.771, 8.072, 10.012], [7.291, 2.762, 10.027], [3.704, 1.817, 2.037]], "Si": [[2.814, 5.961, 2.791], [3.747, 9.279, 10.516], [3.796, 6.981, 8.349], [9.145, 7.27, 10.316], [9.677, 5.007, 8.077], [7.747, 9.655, 9.534], [3.017, 4.273, 5.259], [1.194, 3.158, 7.318], [10.429, 1.595, 2.006], [0.707, 9.319, 0.948], [1.973, 8.677, 6.647], [5.548, 5.049, 6.802], [7.135, 3.25, 8.531], [7.213, 3.93, 4.414], [5.967, 0.511, 7.677]], "Ti": [[9.898, 9.689, 4.049], [4.793, 9.841, 5.356], [4.451, 4.792, 0.226]]}}, "run_times": ["a learned potential's quench at 7 K/ps in LAMMPS, 4 melts to a run, 4 runs (401 to 404 atoms): 4,588 to 4,713 s each on 4 vCPUs (AMD EPYC).", "a learned potential's quench of 6 small cells in LAMMPS (84 atoms): 274 s on 4 vCPUs (AMD EPYC).", "r²SCAN relaxation, 6 runs (79 to 84 atoms): 38 to 105 s each on 16 vCPUs (AMD EPYC).", "r²SCAN single point, 6 runs (79 to 84 atoms): 6 to 11 s each on 16 vCPUs (AMD EPYC).", "HSE06 single point, 6 runs (79 to 84 atoms): 13 to 35 s each on 16 vCPUs (AMD EPYC)."]}